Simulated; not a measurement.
{"formula": "RaMg2(AsO4)2", "space_group": "R-3", "property": "Bader charges", "method": {"name": "r²SCAN, with Bader's analysis of the density", "program": "our DFT code", "known_error": "In our tests on over 100 crystals, our DFT code's and VASP's mean charges of an element differed by 0.01 e in the median, and by about 0.3 e at most, in perchlorates, where our DFT code's match a calculation with all the electrons."}, "notes": ["Sites are numbered by element in the order of the structure's list, and are given only where an element's atoms differ by 0.05 e or more.", "A Bader charge is not an oxidation state: in a salt it's usually smaller, and in an alloy it also counts how the atoms share the space.", "Our own script averages the atoms' charges, and gives any maximum of the density on a bond between two like atoms of a non-metal or metalloid to those atoms.", "The values leave out spin–orbit coupling.", "The remaining notes are on the crystal's structure and ground state.", "Nearly all the compounds of Ra from which the hull is built are copies of like elements' compounds, so a missing competing phase is likelier than usual.", "The gap in r²SCAN is typically 20 to 30% too narrow, by our tests."], "values": {"mean_charges_e": {"Ra": 1.73, "Mg": 1.77, "As": 2.81, "O": -1.36}, "charges_of_unlike_sites_e": {"O1": -1.28, "O2": -1.38}, "mean_basin_volumes_Å3": {"Ra": 28.8, "Mg": 4.5, "As": 7.5, "O": 15.3}}, "structure": {"cell": {"a": 5.018, "c": 24.172}, "sites": [["Ra", "3a", 0, 0, 0], ["Mg", "6c", 0, 0, 0.1695], ["As", "6c", 0, 0, 0.4288], ["O", "6c", 0, 0, 0.36], ["O", "18f", 0.0064, 0.3495, 0.2154]], "relaxed_in": "r²SCAN", "starting_structure": "a guess, made by putting other elements into another crystal's structure, with its cell estimated from like compounds, by learned potentials and a fit to DFT's volumes"}, "ground_state": {"method": "r²SCAN", "program": "our DFT code", "energy_above_hull_meV_per_atom": 0, "magnetic_order": "none"}, "run_times": {"this_property": ["Our DFT code, r²SCAN single point with Bader charges (13 atoms, 256 k-points): 30 s on 4 vCPUs (Intel Xeon)."]}}